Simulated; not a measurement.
{"series": "Reactions of Rh(MeCp)(chd) in the gas: exchange at Rh–MeCp", "what_changes": "the other molecule", "about": "These values are gathered from the members' own records, and the series may have further members that aren't given here. A pair of members is compared in the methods that have both. The methods disagree on it if two put it in opposite orders, each by more than any stated margin, and it's otherwise too close to tell if one is within that margin. Signs are counted likewise. A percentage is null where the mean size is within the margin. Agreement between methods doesn't show that they're right.", "quantities": [{"quantity": "the reaction's enthalpy at 298 K, in kJ/mol", "methods_and_checks": ["Single points in def2-TZVPD in PySCF, on ωB97X-D3(BJ) structures (or in a few cases ωB97X-V's) that the learned potential OrbMol-v2 proposed, with harmonic thermal terms. Each is one reaction of free molecules in the gas, which was listed by rule, and the pair may react faster in another way. Against measurements on small molecules, ωB97M-V missed three of our five marks. Its reaction enthalpies are off by 7 kJ/mol on average (8%) in 27 cases with no transition metal, which passed, and by 20 (24%) in 14 with one, which missed. Its 16 rates of abstraction are off threefold on average, which passed. Its 12 other rates are off twentyfold, and their changes between like cases by 106%, which missed. The worst are its only two of transition metals: Ti(NMe2)4 with NH3 is ten million times too slow, for no known reason, and Fe(CO)4 with H2, which changes spin, 20,000 times too fast. Its 20 activation energies are off by 7 kJ/mol (42%), which missed. In that order CCSD(T), which lacks that Ti case, is off by 6%, 16%, elevenfold, eightfold and 21%. Four more cases have no calculated rate. Nearly all the rates are of silanes and germanes, and none is of Mo, W, Ru, Rh or Ir, nor of an exchange between centres, a silylation, an addition to an oxo or a transfer of O."], "members": [{"member": "Rh(MeCp)(chd) + Al(CH3)3 → Rh(CH3)(chd) + Al(MeCp)(CH3)2 (MeCp is methylcyclopentadienyl, C6H7) (chd is 1,3-cyclohexadiene, C6H8)", "ωB97M-V": 184.6, "PW6B95-D3(BJ)": 176.6, "PBE0-D3(BJ)": 182.2, "r²SCAN-D4": 182.2}, {"member": "Rh(MeCp)(chd) + AlCl3 → Rh(chd)Cl + Al(MeCp)Cl2 (MeCp is methylcyclopentadienyl, C6H7) (chd is 1,3-cyclohexadiene, C6H8)", "note": "Its own record has doubts.", "ωB97M-V": 138.6, "PW6B95-D3(BJ)": 125.1, "PBE0-D3(BJ)": 128.2, "r²SCAN-D4": 131.0}, {"member": "Rh(MeCp)(chd) + AlH3 → RhH(chd) + AlH2(MeCp) (MeCp is methylcyclopentadienyl, C6H7) (chd is 1,3-cyclohexadiene, C6H8)", "note": "Its own record has doubts.", "ωB97M-V": 148.1, "PW6B95-D3(BJ)": 142.4, "PBE0-D3(BJ)": 147.1, "r²SCAN-D4": 149.5}, {"member": "Rh(MeCp)(chd) + CH3CH2OH → Rh(CH3CH2O)(chd) + MeCpH (MeCp is methylcyclopentadienyl, C6H7) (chd is 1,3-cyclohexadiene, C6H8)", "ωB97M-V": 175.6, "PW6B95-D3(BJ)": 170.1, "PBE0-D3(BJ)": 169.6, "r²SCAN-D4": 153.4}, {"member": "Rh(MeCp)(chd) + CH3OH → Rh(CH3O)(chd) + MeCpH (MeCp is methylcyclopentadienyl, C6H7) (chd is 1,3-cyclohexadiene, C6H8)", "ωB97M-V": 180.7, "PW6B95-D3(BJ)": 176.0, "PBE0-D3(BJ)": 173.6, "r²SCAN-D4": 157.8}, {"member": "Rh(MeCp)(chd) + CH3SH → Rh(CH3S)(chd) + MeCpH (MeCp is methylcyclopentadienyl, C6H7) (chd is 1,3-cyclohexadiene, C6H8)", "note": "Its own record has doubts.", "ωB97M-V": 127.0, "PW6B95-D3(BJ)": 121.2, "PBE0-D3(BJ)": 118.6, "r²SCAN-D4": 114.0}, {"member": "Rh(MeCp)(chd) + HBr → Rh(chd)Br + MeCpH (MeCp is methylcyclopentadienyl, C6H7) (chd is 1,3-cyclohexadiene, C6H8)", "note": "Its own record has doubts.", "ωB97M-V": 71.8, "PW6B95-D3(BJ)": 67.8, "PBE0-D3(BJ)": 65.7, "r²SCAN-D4": 65.4}, {"member": "Rh(MeCp)(chd) + HCOOH → Rh(HCOO)(chd) + MeCpH (MeCp is methylcyclopentadienyl, C6H7) (chd is 1,3-cyclohexadiene, C6H8)", "ωB97M-V": 93.4, "PW6B95-D3(BJ)": 96.4, "PBE0-D3(BJ)": 100.9, "r²SCAN-D4": 88.8}, {"member": "Rh(MeCp)(chd) + HCl → Rh(chd)Cl + MeCpH (MeCp is methylcyclopentadienyl, C6H7) (chd is 1,3-cyclohexadiene, C6H8)", "ωB97M-V": 91.0, "PW6B95-D3(BJ)": 87.4, "PBE0-D3(BJ)": 85.8, "r²SCAN-D4": 82.3}, {"member": "Rh(MeCp)(chd) + HI → Rh(chd)I + MeCpH (MeCp is methylcyclopentadienyl, C6H7) (chd is 1,3-cyclohexadiene, C6H8)", "ωB97M-V": 61.9, "PW6B95-D3(BJ)": 56.3, "PBE0-D3(BJ)": 53.3, "r²SCAN-D4": 55.6}, {"member": "Rh(MeCp)(chd) + N2H4 → Rh(NH2NH)(chd) + MeCpH (MeCp is methylcyclopentadienyl, C6H7) (chd is 1,3-cyclohexadiene, C6H8)", "ωB97M-V": 148.8, "PW6B95-D3(BJ)": 147.6, "PBE0-D3(BJ)": 145.9, "r²SCAN-D4": 134.0}, {"member": "Rh(MeCp)(chd) + PH3 → Rh(PH2)(chd) + MeCpH (MeCp is methylcyclopentadienyl, C6H7) (chd is 1,3-cyclohexadiene, C6H8)", "ωB97M-V": 177.6, "PW6B95-D3(BJ)": 170.3, "PBE0-D3(BJ)": 163.6, "r²SCAN-D4": 161.8}, {"member": "Rh(MeCp)(chd) + SiH4 → Rh(SiH3)(chd) + MeCpH (MeCp is methylcyclopentadienyl, C6H7) (chd is 1,3-cyclohexadiene, C6H8)", "note": "Its own record has doubts.", "ωB97M-V": 194.3, "PW6B95-D3(BJ)": 193.8, "PBE0-D3(BJ)": 190.0, "r²SCAN-D4": 195.9}], "agreement": {"margin": 4.0, "all methods": {"on_each_member's_sign": {"agree": 13, "disagree": 0}, "on_each_pair's_order": {"agree": 69, "disagree": 2, "too_close_to_tell": 7}}, "PW6B95-D3(BJ) against ωB97M-V": {"on_each_member's_sign": {"agree": 13, "disagree": 0}, "on_each_pair's_order": {"agree": 72, "disagree": 0, "too_close_to_tell": 6}, "mean_difference": -4.8, "mean_absolute_difference_as_percent_of_the_mean_size": 3.8, "mean_absolute_difference_in_changes_between_members_as_percent_of_their_mean_size": 8.3}, "PBE0-D3(BJ) against ωB97M-V": {"on_each_member's_sign": {"agree": 13, "disagree": 0}, "on_each_pair's_order": {"agree": 72, "disagree": 0, "too_close_to_tell": 6}, "mean_difference": -5.3, "mean_absolute_difference_as_percent_of_the_mean_size": 4.7, "mean_absolute_difference_in_changes_between_members_as_percent_of_their_mean_size": 10.8}, "r²SCAN-D4 against ωB97M-V": {"on_each_member's_sign": {"agree": 13, "disagree": 0}, "on_each_pair's_order": {"agree": 71, "disagree": 0, "too_close_to_tell": 7}, "mean_difference": -9.36, "mean_absolute_difference_as_percent_of_the_mean_size": 7.1, "mean_absolute_difference_in_changes_between_members_as_percent_of_their_mean_size": 17.6}}}, {"quantity": "the enthalpy of the fastest path's highest saddle over the free reactants at 298 K, in kJ/mol", "methods_and_checks": ["Single points in def2-TZVPD in PySCF, on ωB97X-D3(BJ) structures (or in a few cases ωB97X-V's) that the learned potential OrbMol-v2 proposed, with harmonic thermal terms. Each is one reaction of free molecules in the gas, which was listed by rule, and the pair may react faster in another way. Against measurements on small molecules, ωB97M-V missed three of our five marks. Its reaction enthalpies are off by 7 kJ/mol on average (8%) in 27 cases with no transition metal, which passed, and by 20 (24%) in 14 with one, which missed. Its 16 rates of abstraction are off threefold on average, which passed. Its 12 other rates are off twentyfold, and their changes between like cases by 106%, which missed. The worst are its only two of transition metals: Ti(NMe2)4 with NH3 is ten million times too slow, for no known reason, and Fe(CO)4 with H2, which changes spin, 20,000 times too fast. Its 20 activation energies are off by 7 kJ/mol (42%), which missed. In that order CCSD(T), which lacks that Ti case, is off by 6%, 16%, elevenfold, eightfold and 21%. Four more cases have no calculated rate. Nearly all the rates are of silanes and germanes, and none is of Mo, W, Ru, Rh or Ir, nor of an exchange between centres, a silylation, an addition to an oxo or a transfer of O."], "members": [{"member": "Rh(MeCp)(chd) + Al(CH3)3 → Rh(CH3)(chd) + Al(MeCp)(CH3)2 (MeCp is methylcyclopentadienyl, C6H7) (chd is 1,3-cyclohexadiene, C6H8)", "ωB97M-V": 58.8, "PW6B95-D3(BJ)": 49.1, "PBE0-D3(BJ)": 55.6, "r²SCAN-D4": 50.2}, {"member": "Rh(MeCp)(chd) + AlCl3 → Rh(chd)Cl + Al(MeCp)Cl2 (MeCp is methylcyclopentadienyl, C6H7) (chd is 1,3-cyclohexadiene, C6H8)", "note": "Its own record has doubts.", "ωB97M-V": -18.8, "PW6B95-D3(BJ)": -22.6, "PBE0-D3(BJ)": -23.8, "r²SCAN-D4": -24.1}, {"member": "Rh(MeCp)(chd) + AlH3 → RhH(chd) + AlH2(MeCp) (MeCp is methylcyclopentadienyl, C6H7) (chd is 1,3-cyclohexadiene, C6H8)", "note": "Its own record has doubts.", "ωB97M-V": 10.6, "PW6B95-D3(BJ)": 2.5, "PBE0-D3(BJ)": 1.2, "r²SCAN-D4": -2.1}, {"member": "Rh(MeCp)(chd) + CH3CH2OH → Rh(CH3CH2O)(chd) + MeCpH (MeCp is methylcyclopentadienyl, C6H7) (chd is 1,3-cyclohexadiene, C6H8)", "ωB97M-V": 130.7, "PW6B95-D3(BJ)": 135.3, "PBE0-D3(BJ)": 120.3, "r²SCAN-D4": 100.1}, {"member": "Rh(MeCp)(chd) + CH3OH → Rh(CH3O)(chd) + MeCpH (MeCp is methylcyclopentadienyl, C6H7) (chd is 1,3-cyclohexadiene, C6H8)", "ωB97M-V": 134.2, "PW6B95-D3(BJ)": 138.1, "PBE0-D3(BJ)": 122.8, "r²SCAN-D4": 102.9}, {"member": "Rh(MeCp)(chd) + CH3SH → Rh(CH3S)(chd) + MeCpH (MeCp is methylcyclopentadienyl, C6H7) (chd is 1,3-cyclohexadiene, C6H8)", "note": "Its own record has doubts.", "ωB97M-V": 92.1, "PW6B95-D3(BJ)": 84.8, "PBE0-D3(BJ)": 64.5, "r²SCAN-D4": 53.5}, {"member": "Rh(MeCp)(chd) + HBr → Rh(chd)Br + MeCpH (MeCp is methylcyclopentadienyl, C6H7) (chd is 1,3-cyclohexadiene, C6H8)", "note": "Its own record has doubts.", "ωB97M-V": 65.3, "PW6B95-D3(BJ)": 57.7, "PBE0-D3(BJ)": 48.5, "r²SCAN-D4": 41.0}, {"member": "Rh(MeCp)(chd) + HCOOH → Rh(HCOO)(chd) + MeCpH (MeCp is methylcyclopentadienyl, C6H7) (chd is 1,3-cyclohexadiene, C6H8)", "ωB97M-V": 112.6, "PW6B95-D3(BJ)": 114.9, "PBE0-D3(BJ)": 101.1, "r²SCAN-D4": 80.0}, {"member": "Rh(MeCp)(chd) + HCl → Rh(chd)Cl + MeCpH (MeCp is methylcyclopentadienyl, C6H7) (chd is 1,3-cyclohexadiene, C6H8)", "ωB97M-V": 88.6, "PW6B95-D3(BJ)": 82.5, "PBE0-D3(BJ)": 76.8, "r²SCAN-D4": 66.8}, {"member": "Rh(MeCp)(chd) + HI → Rh(chd)I + MeCpH (MeCp is methylcyclopentadienyl, C6H7) (chd is 1,3-cyclohexadiene, C6H8)", "ωB97M-V": 56.6, "PW6B95-D3(BJ)": 45.3, "PBE0-D3(BJ)": 32.7, "r²SCAN-D4": 27.4}, {"member": "Rh(MeCp)(chd) + N2H4 → Rh(NH2NH)(chd) + MeCpH (MeCp is methylcyclopentadienyl, C6H7) (chd is 1,3-cyclohexadiene, C6H8)", "ωB97M-V": 152.3, "PW6B95-D3(BJ)": 152.7, "PBE0-D3(BJ)": 136.1, "r²SCAN-D4": 114.9}, {"member": "Rh(MeCp)(chd) + PH3 → Rh(PH2)(chd) + MeCpH (MeCp is methylcyclopentadienyl, C6H7) (chd is 1,3-cyclohexadiene, C6H8)", "ωB97M-V": 131.8, "PW6B95-D3(BJ)": 122.3, "PBE0-D3(BJ)": 96.6, "r²SCAN-D4": 88.0}], "agreement": {"margin": 4.0, "all methods": {"on_each_member's_sign": {"agree": 11, "disagree": 0, "too_close_to_tell": 1}, "on_each_pair's_order": {"agree": 58, "disagree": 2, "too_close_to_tell": 6}}, "PW6B95-D3(BJ) against ωB97M-V": {"on_each_member's_sign": {"agree": 11, "disagree": 0, "too_close_to_tell": 1}, "on_each_pair's_order": {"agree": 61, "disagree": 0, "too_close_to_tell": 5}, "mean_difference": -4.35, "mean_absolute_difference_as_percent_of_the_mean_size": 7.1, "mean_absolute_difference_in_changes_between_members_as_percent_of_their_mean_size": 10.8}, "PBE0-D3(BJ) against ωB97M-V": {"on_each_member's_sign": {"agree": 11, "disagree": 0, "too_close_to_tell": 1}, "on_each_pair's_order": {"agree": 59, "disagree": 2, "too_close_to_tell": 5}, "mean_difference": -15.2, "mean_absolute_difference_as_percent_of_the_mean_size": 17.3, "mean_absolute_difference_in_changes_between_members_as_percent_of_their_mean_size": 17.5}, "r²SCAN-D4 against ωB97M-V": {"on_each_member's_sign": {"agree": 11, "disagree": 0, "too_close_to_tell": 1}, "on_each_pair's_order": {"agree": 59, "disagree": 1, "too_close_to_tell": 6}, "mean_difference": -26.3, "mean_absolute_difference_as_percent_of_the_mean_size": 30.0, "mean_absolute_difference_in_changes_between_members_as_percent_of_their_mean_size": 23.4}}}]}